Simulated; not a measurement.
{"series": "On MgF₂(110), one Mg atom takes one PEt₃ after another", "what_changes": "their number", "about": "These values are gathered from the members' own records, and the series may have further members that aren't given here. A pair of members is compared in the methods that have both. The methods disagree on it if two put it in opposite orders, each by more than any stated margin, and it's otherwise too close to tell if one is within that margin. Signs are counted likewise. A percentage is null where the mean size is within the margin. Agreement between methods doesn't show that they're right.", "quantities": [{"quantity": "the energy of the whole removal from this site, in eV", "methods_and_checks": ["A model of a step in thermal atomic layer etching. Materials and reagents are varied systematically, so this pair needn't be a known or workable etch. Each value is the energy of its equation's right side less the left, so a large positive one is a very unfavourable step. What isn't in square brackets is a gas. Each gas is the one written molecule, though some would condense or form dimers, as those of Al and Ga do strongly. Plane-wave PAW DFT, with no zero-point terms. Learned potentials proposed the structures, r²SCAN+rVV10 converged them, and any other method is a single point on those. RPBE has no dispersion term, so can put a state that dispersion binds, as it does a large adsorbed molecule, far too high. This sort of step hasn't been checked against measurements on surfaces. With two or more ligands on the atom, one search alone can miss a far lower form. "], "members": [{"member": "1", "note": "[surface] + PEt₃ → [vacancy] + MgF₂(PEt₃). In r²SCAN+rVV10 the vacancy can heal by 1.0 eV.", "r²SCAN+rVV10": 4.97, "HSE06-D3(BJ)": 4.69, "rev-vdW-DF2": 4.32, "RPBE": 3.44, "ωB97M-V": 4.82}, {"member": "2", "note": "[surface] + 2 PEt₃ → [vacancy] + MgF₂(PEt₃)₂. In r²SCAN+rVV10 the vacancy can heal by 1.0 eV.", "r²SCAN+rVV10": 4.01, "HSE06-D3(BJ)": 3.7, "rev-vdW-DF2": 3.47, "RPBE": 2.99, "ωB97M-V": 3.91}], "agreement": {"margin": 0.03, "all methods but RPBE": {"on_each_member's_sign": {"agree": 2, "disagree": 0}, "on_each_pair's_order": {"agree": 1, "disagree": 0}}, "all methods": {"on_each_member's_sign": {"agree": 2, "disagree": 0}, "on_each_pair's_order": {"agree": 1, "disagree": 0}}, "HSE06-D3(BJ) against r²SCAN+rVV10": {"on_each_member's_sign": {"agree": 2, "disagree": 0}, "on_each_pair's_order": {"agree": 1, "disagree": 0}, "mean_difference": -0.295, "mean_absolute_difference_as_percent_of_the_mean_size": 6.6, "mean_absolute_difference_in_changes_between_members_as_percent_of_their_mean_size": 3.1}, "rev-vdW-DF2 against r²SCAN+rVV10": {"on_each_member's_sign": {"agree": 2, "disagree": 0}, "on_each_pair's_order": {"agree": 1, "disagree": 0}, "mean_difference": -0.595, "mean_absolute_difference_as_percent_of_the_mean_size": 13.3, "mean_absolute_difference_in_changes_between_members_as_percent_of_their_mean_size": 11.5}, "ωB97M-V against r²SCAN+rVV10": {"on_each_member's_sign": {"agree": 2, "disagree": 0}, "on_each_pair's_order": {"agree": 1, "disagree": 0}, "mean_difference": -0.125, "mean_absolute_difference_as_percent_of_the_mean_size": 2.8, "mean_absolute_difference_in_changes_between_members_as_percent_of_their_mean_size": 5.2}, "RPBE against r²SCAN+rVV10": {"on_each_member's_sign": {"agree": 2, "disagree": 0}, "on_each_pair's_order": {"agree": 1, "disagree": 0}, "mean_difference": -1.27, "mean_absolute_difference_as_percent_of_the_mean_size": 28.4, "mean_absolute_difference_in_changes_between_members_as_percent_of_their_mean_size": 53.1}}}, {"quantity": "the energy of the whole removal from the bulk crystal, in eV", "methods_and_checks": ["A model of a step in thermal atomic layer etching. Materials and reagents are varied systematically, so this pair needn't be a known or workable etch. Each value is the energy of its equation's right side less the left, so a large positive one is a very unfavourable step. What isn't in square brackets is a gas. Each gas is the one written molecule, though some would condense or form dimers, as those of Al and Ga do strongly. Plane-wave PAW DFT, with no zero-point terms. Learned potentials proposed the structures, r²SCAN+rVV10 converged them, and any other method is a single point on those. RPBE has no dispersion term, so can put a state that dispersion binds, as it does a large adsorbed molecule, far too high. This sort of step hasn't been checked against measurements on surfaces. With two or more ligands on the atom, one search alone can miss a far lower form. "], "members": [{"member": "1", "note": "[Mg's share of the crystal] + PEt₃ → MgF₂(PEt₃).", "r²SCAN+rVV10": 3.13, "HSE06-D3(BJ)": 2.97, "rev-vdW-DF2": 2.72, "RPBE": 2.11, "ωB97M-V": 3.05}, {"member": "2", "note": "[Mg's share of the crystal] + 2 PEt₃ → MgF₂(PEt₃)₂.", "r²SCAN+rVV10": 2.17, "HSE06-D3(BJ)": 1.98, "rev-vdW-DF2": 1.87, "RPBE": 1.66, "ωB97M-V": 2.14}], "agreement": {"margin": 0.03, "all methods but RPBE": {"on_each_member's_sign": {"agree": 2, "disagree": 0}, "on_each_pair's_order": {"agree": 1, "disagree": 0}}, "all methods": {"on_each_member's_sign": {"agree": 2, "disagree": 0}, "on_each_pair's_order": {"agree": 1, "disagree": 0}}, "HSE06-D3(BJ) against r²SCAN+rVV10": {"on_each_member's_sign": {"agree": 2, "disagree": 0}, "on_each_pair's_order": {"agree": 1, "disagree": 0}, "mean_difference": -0.175, "mean_absolute_difference_as_percent_of_the_mean_size": 6.6, "mean_absolute_difference_in_changes_between_members_as_percent_of_their_mean_size": 3.1}, "rev-vdW-DF2 against r²SCAN+rVV10": {"on_each_member's_sign": {"agree": 2, "disagree": 0}, "on_each_pair's_order": {"agree": 1, "disagree": 0}, "mean_difference": -0.355, "mean_absolute_difference_as_percent_of_the_mean_size": 13.4, "mean_absolute_difference_in_changes_between_members_as_percent_of_their_mean_size": 11.5}, "ωB97M-V against r²SCAN+rVV10": {"on_each_member's_sign": {"agree": 2, "disagree": 0}, "on_each_pair's_order": {"agree": 1, "disagree": 0}, "mean_difference": -0.055, "mean_absolute_difference_as_percent_of_the_mean_size": 2.1, "mean_absolute_difference_in_changes_between_members_as_percent_of_their_mean_size": 5.2}, "RPBE against r²SCAN+rVV10": {"on_each_member's_sign": {"agree": 2, "disagree": 0}, "on_each_pair's_order": {"agree": 1, "disagree": 0}, "mean_difference": -0.765, "mean_absolute_difference_as_percent_of_the_mean_size": 28.9, "mean_absolute_difference_in_changes_between_members_as_percent_of_their_mean_size": 53.1}}}]}